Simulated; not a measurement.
{"property": "how strain changes a point defect's energies", "host": "silicon", "formula": "Si", "defect": "Mn on a site of Si", "symbol": "Mn_Si", "method": "Plane-wave PAW DFT, in a supercell of 256 sites with one k-point away from Γ, Gaussian smearing of 0.01 eV and no symmetry, at 0 K and without vibrations, dispersion or spin–orbit coupling. Each charge starts from its own lowest site, structure and spin, which a search of many sites, rebonded shapes and random moves had found in r²SCAN and HSE06, without strain. HSE06 relaxed the atoms to 0.005 eV/Å without strain, and to 0.01 at each strain of the series. DD-r²SCAN and r²SCAN each moved the atoms again, without strain. Each method has its own lattice and elastic constants, and its cutoff's middle is 390 eV in HSE06, 570 eV in DD-r²SCAN and 570 eV in r²SCAN. DD-r²SCAN is a dielectric-dependent global hybrid on r²SCAN, whose 8.5% of exact exchange is the inverse of r²SCAN's optical permittivity. G₀W₀ gives only the slope of the host's gap, on r²SCAN's orbitals and lattice and among 6×6×6 k-points, and warned that its gap or screening isn't converged. Each relaxed cell was searched for lower electronic states, with an open shell's net spin held. A strained one starts from the unstrained structure and magnetic order, so another form may come lower under strain. Dipoles come from the stress less the perfect supercell's, averaged over the defect's own symmetry. Charged formation energies have Kumagai and Oba's correction, with r²SCAN's static permittivity and its slope in the strain. Their dipoles take the band edge's own slope, in place of the program's estimated offset.", "known_error": "Against measurements, and as a share of their mean size, HSE06 missed the volumes of 12 dopants in Si, Ge, GaAs and diamond by 20% on average, the pressure shifts of 16 levels in Si, Ge, GaAs and InP by 19%, and the traceless dipoles of 6 defects in Si and diamond by 26%, with every clear sign right. Most of those levels' shifts are largely the band's own. No other host was checked, and so no oxide or nitride.", "definitions": "Strain and stress are positive in tension. The conventional cell's a lies along x and its b in the plane of x and y, and tensors are listed as xx, yy, zz, yz, xz and xy. The elastic dipole is minus the formation energy's slope in the strain, with the atoms' chemical potentials fixed. The relaxation volume is that energy's slope in the pressure, where 1 Å³ is 6.24 meV/GPa. It's the crystal's change of volume at a fixed number of sites. An atom's listed neighbours are only its nearest, and may leave out bonds that are over about a tenth longer. A charged defect's values depend on where its electrons go, and have the Fermi level tied to the valence band's top unless they name the conduction band. Where a strain splits either edge, dipoles and slopes take its mean, while the series takes the highest valence state and the lowest conduction one. Under biaxial strain the crystal is a film on the named plane with a free face, and under uniaxial stress a bar along the named direction with free sides, both by linear elasticity. Slopes are for the printed orientation under each equivalent plane or direction. The series takes at each sign the one that lowers the energy most, as if the defect could turn. Each charge is oriented and turned by itself, so the difference of two charges' printed slopes needn't be a level's.", "notes": ["At a uniaxial strain of +1% in HSE06, the charge 0 may have changed its form, as its energy is 17 meV lower than the stresses account for.", "At a uniaxial strain of -1% in HSE06, the charge -1 may have changed its form, as its energy is 20 meV lower than the stresses account for."], "host_crystal": {"space_group": "Fd-3m", "a_b_c_Å": {"HSE06": [5.439, 5.439, 5.439], "DD-r²SCAN": [5.438, 5.438, 5.438], "r²SCAN": [5.444, 5.444, 5.444]}, "volume_per_atom_Å3": {"HSE06": 20.11, "DD-r²SCAN": 20.1, "r²SCAN": 20.17}, "bulk_modulus_GPa": {"HSE06": 98, "DD-r²SCAN": 99, "r²SCAN": 97}, "elastic_constants_in_HSE06_GPa": {"C11": 169, "C12": 63, "C44": 81}, "band_gap_eV": {"HSE06": 1.14, "DD-r²SCAN": 1.13, "r²SCAN": 0.77}, "gap_under_pressure_meV_per_GPa": {"HSE06": -17.8, "DD-r²SCAN": -17.0, "r²SCAN": -17.7, "G₀W₀": -15.4}, "dipole_to_add_per_unit_charge_for_the_conduction_band_in_HSE06_eV": [-1.7, -1.7, -1.7, 0.0, 0.0, 0.0]}, "states": [{"charge": 1, "net_spin_μB": 2, "structure_in_HSE06": {"point_group_within_0.04_Å": "-43m", "in_words": "One Mn has 4 Si at 2.48 Å, and lies on a site of Si, which in the perfect crystal has 4 neighbours at a mean 2.35 Å. The largest moments, in μB, are 3.79 on Mn, -0.20 on Si, -0.20 on Si and -0.20 on Si.", "nearest_atoms_Å": ["Mn 0.00 0.00 0.00", "Si 1.44 1.44 1.44", "Si 1.44 -1.44 -1.44", "Si -1.44 1.44 -1.44", "Si -1.44 -1.44 1.44"]}, "Bader_charges_and_volumes_in_HSE06": "Mn +0.56 e and 17.5 Å³", "elastic_dipole_eV": {"HSE06": [3.8, 3.8, 3.8, 0.0, 0.0, 0.0], "DD-r²SCAN": [3.0, 3.0, 3.0, 0.0, 0.0, 0.0], "r²SCAN": [1.8, 1.8, 1.8, 0.0, 0.0, 0.0]}, "relaxation_volume_Å3": {"HSE06": 6.3, "DD-r²SCAN": 4.8, "r²SCAN": 3.0}, "relaxation_volume_with_the_Fermi_level_at_the_conduction_band_Å3": {"HSE06": 3.4, "DD-r²SCAN": 2.1, "r²SCAN": 0.2}, "slopes_of_the_formation_energy": {"meV_per_%_of_biaxial_strain": {"(0 0 1), (0 1 0), (1 0 0)": {"HSE06": -48, "DD-r²SCAN": -37, "r²SCAN": -23}}, "meV_per_%_of_strain_under_uniaxial_stress": {"[1 1 0], [1 -1 0], [1 0 -1], [0 1 1], [1 0 1], [0 1 -1]": {"HSE06": -23, "DD-r²SCAN": -17, "r²SCAN": -11}}}}, {"charge": 0, "net_spin_μB": 3, "structure_in_HSE06": {"point_group_within_0.04_Å": "-42m", "in_words": "One Mn has 4 Si at 2.45 to 2.46 Å, and lies on a site of Si, which in the perfect crystal has 4 neighbours at a mean 2.35 Å. The largest moments, in μB, are 3.91 on Mn, -0.11 on Si, -0.11 on Si and -0.11 on Si.", "nearest_atoms_Å": ["Mn 0.00 0.00 0.00", "Si 1.38 1.49 1.38", "Si 1.38 -1.49 -1.38", "Si -1.38 1.49 -1.38", "Si -1.38 -1.49 1.38"]}, "Bader_charges_and_volumes_in_HSE06": "Mn +0.58 e and 16.9 Å³", "elastic_dipole_eV": {"HSE06": [0.9, 8.4, 0.9, 0.0, 0.0, 0.0], "DD-r²SCAN": [0.2, 7.7, 0.2, 0.0, 0.0, 0.0], "r²SCAN": [-0.7, 6.7, -0.7, 0.0, 0.0, 0.0]}, "relaxation_volume_Å3": {"HSE06": 5.6, "DD-r²SCAN": 4.3, "r²SCAN": 2.9}, "slopes_of_the_formation_energy": {"meV_per_%_of_biaxial_strain": {"(0 0 1), (1 0 0)": {"HSE06": -87, "DD-r²SCAN": -77, "r²SCAN": -65}, "(0 1 0)": {"HSE06": 45, "DD-r²SCAN": 53, "r²SCAN": 63}}, "meV_per_%_of_strain_under_uniaxial_stress": {"[1 1 0], [1 -1 0], [0 1 1], [0 1 -1]": {"HSE06": -41, "DD-r²SCAN": -36, "r²SCAN": -31}, "[1 0 -1], [1 0 1]": {"HSE06": 21, "DD-r²SCAN": 25, "r²SCAN": 29}}}}, {"charge": -1, "net_spin_μB": 4, "structure_in_HSE06": {"point_group_within_0.04_Å": "-42m", "in_words": "One Mn has 4 Si at 2.44 Å, and lies on a site of Si, which in the perfect crystal has 4 neighbours at a mean 2.35 Å. The largest moments, in μB, are 4.09 on Mn.", "nearest_atoms_Å": ["Mn 0.00 0.00 0.00", "Si 1.44 1.33 1.44", "Si 1.44 -1.33 -1.44", "Si -1.44 1.33 -1.45", "Si -1.44 -1.33 1.44"]}, "Bader_charges_and_volumes_in_HSE06": "Mn +0.62 e and 16.5 Å³", "elastic_dipole_eV": {"HSE06": [5.9, -1.1, 5.9, 0.0, 0.0, 0.0], "DD-r²SCAN": [5.3, -1.8, 5.3, 0.0, 0.0, 0.0], "r²SCAN": [4.5, -2.6, 4.5, 0.0, 0.0, 0.0]}, "relaxation_volume_Å3": {"HSE06": 5.9, "DD-r²SCAN": 4.8, "r²SCAN": 3.6}, "relaxation_volume_with_the_Fermi_level_at_the_conduction_band_Å3": {"HSE06": 8.7, "DD-r²SCAN": 7.5, "r²SCAN": 6.4}, "slopes_of_the_formation_energy": {"meV_per_%_of_biaxial_strain": {"(0 0 1), (1 0 0)": {"HSE06": -5, "DD-r²SCAN": 4, "r²SCAN": 13}, "(0 1 0)": {"HSE06": -126, "DD-r²SCAN": -119, "r²SCAN": -109}}, "meV_per_%_of_strain_under_uniaxial_stress": {"[1 1 0], [1 -1 0], [0 1 1], [0 1 -1]": {"HSE06": -2, "DD-r²SCAN": 2, "r²SCAN": 6}, "[1 0 -1], [1 0 1]": {"HSE06": -59, "DD-r²SCAN": -56, "r²SCAN": -51}}}}, {"charge": -2, "net_spin_μB": 5, "structure_in_HSE06": {"point_group_within_0.04_Å": "-43m", "in_words": "One Mn has 4 Si at 2.43 Å, and lies on a site of Si, which in the perfect crystal has 4 neighbours at a mean 2.35 Å. The largest moments, in μB, are 4.33 on Mn.", "nearest_atoms_Å": ["Mn 0.00 0.00 0.00", "Si 1.40 1.40 1.40", "Si 1.40 -1.40 -1.40", "Si -1.40 1.40 -1.40", "Si -1.40 -1.40 1.40"]}, "Bader_charges_and_volumes_in_HSE06": "Mn +0.65 e and 16.3 Å³", "elastic_dipole_eV": {"HSE06": [4.3, 4.3, 4.3, 0.0, 0.0, 0.0], "DD-r²SCAN": [3.7, 3.7, 3.7, 0.0, 0.0, 0.0], "r²SCAN": [2.8, 2.8, 2.8, 0.0, 0.0, 0.0]}, "relaxation_volume_Å3": {"HSE06": 7.0, "DD-r²SCAN": 5.9, "r²SCAN": 4.7}, "relaxation_volume_with_the_Fermi_level_at_the_conduction_band_Å3": {"HSE06": 12.7, "DD-r²SCAN": 11.4, "r²SCAN": 10.3}, "slopes_of_the_formation_energy": {"meV_per_%_of_biaxial_strain": {"(0 0 1), (0 1 0), (1 0 0)": {"HSE06": -54, "DD-r²SCAN": -46, "r²SCAN": -36}}, "meV_per_%_of_strain_under_uniaxial_stress": {"[1 1 0], [1 -1 0], [1 0 -1], [0 1 1], [1 0 1], [0 1 -1]": {"HSE06": -25, "DD-r²SCAN": -22, "r²SCAN": -17}}}}], "levels": [{"transition": "(+1/0)", "above_the_valence_band_eV": {"HSE06": 0.28, "DD-r²SCAN": 0.29, "r²SCAN": 0.16}, "growth_of_its_distance_from_the_valence_band_meV_per_GPa": {"HSE06": -4, "DD-r²SCAN": -3, "r²SCAN": 0}, "growth_of_its_distance_from_the_conduction_band_meV_per_GPa": {"HSE06": -13, "DD-r²SCAN": -14, "r²SCAN": -17}}, {"transition": "(0/-1)", "above_the_valence_band_eV": {"HSE06": 0.63, "DD-r²SCAN": 0.65, "r²SCAN": 0.52}, "growth_of_its_distance_from_the_valence_band_meV_per_GPa": {"HSE06": 2, "DD-r²SCAN": 3, "r²SCAN": 4}, "growth_of_its_distance_from_the_conduction_band_meV_per_GPa": {"HSE06": -20, "DD-r²SCAN": -20, "r²SCAN": -22}}, {"transition": "(-1/-2)", "notes": ["In r²SCAN it lies outside the gap."], "above_the_valence_band_eV": {"HSE06": 0.99, "DD-r²SCAN": 1.03, "r²SCAN": 0.9}, "growth_of_its_distance_from_the_valence_band_meV_per_GPa": {"HSE06": 7, "DD-r²SCAN": 7, "r²SCAN": 7}, "growth_of_its_distance_from_the_conduction_band_meV_per_GPa": {"HSE06": -25, "DD-r²SCAN": -24, "r²SCAN": -25}}], "agreement_of_the_methods": "Each of the defect's volumes and slopes has 3 methods. Of the 23 that aren't close to zero, they differ on the sign of 1 (the biaxial slope for the charge -1 on (0 0 1)), and their range is a median 28% of the largest size. They agree on the order of the charges' volumes.", "series_in_HSE06": {"hydrostatic_pressure": {"volume_change_%": [-1.5, 0.0, 1.5], "pressure_GPa": [1.52, 0.0, -1.42], "band_gap_eV": [1.109, 1.136, 1.162], "charge_+1": {"change_in_formation_energy_meV": [56, 0, -59], "the_same_at_the_conduction_band_meV": [29, 0, -33], "mean_distance_from_Mn_to_its_4_nearest_Si_Å": [2.467, 2.485, 2.503]}, "charge_0": {"change_in_formation_energy_meV": [50, 0, -52], "mean_distance_from_Mn_to_its_4_nearest_Si_Å": [2.438, 2.455, 2.472]}, "charge_-1": {"change_in_formation_energy_meV": [52, 0, -55], "mean_distance_from_Mn_to_its_4_nearest_Si_Å": [2.422, 2.438, 2.453]}, "charge_-2": {"change_in_formation_energy_meV": [63, 0, -66], "mean_distance_from_Mn_to_its_4_nearest_Si_Å": [2.418, 2.432, 2.445]}, "(+1/0)_above_the_valence_band_eV": [0.277, 0.284, 0.29], "(0/-1)_above_the_valence_band_eV": [0.631, 0.628, 0.625], "(-1/-2)_above_the_valence_band_eV": [1.005, 0.995, 0.984]}, "biaxial_strain_on_(0 0 1)_unless_another_is_named": {"strain_%": [-2.0, -1.0, 0.0, 1.0, 2.0], "stress_GPa": [-3.92, -1.9, 0.0, 1.8, 3.49], "volume_change_per_unit_strain": 1.26, "band_gap_eV": [0.89, 1.015, 1.136, 0.965, 0.799], "rise_of_the_valence_top_beyond_its_mean_slope_meV": [97, 46, 0, 86, 169], "what_spin–orbit_coupling_would_add_to_that_rise_meV": [0, 0, 0, -14, -16], "charge_+1": {"change_in_formation_energy_meV": [145, 82, 0, 27, 31], "the_same_at_the_conduction_band_meV": [-101, -39, 0, -144, -306], "mean_distance_from_Mn_to_its_4_nearest_Si_Å": [2.454, 2.469, 2.485, 2.501, 2.517]}, "charge_0": {"plane": ["(0 1 0)", "(0 1 0)", null, "(0 0 1)", "(0 0 1)"], "change_in_formation_energy_meV": [-148, -59, 0, -93, -196], "mean_distance_from_Mn_to_its_4_nearest_Si_Å": [2.421, 2.438, 2.455, 2.468, 2.481]}, "charge_-1": {"plane": ["(0 0 1)", "(0 0 1)", null, "(0 1 0)", "(0 1 0)"], "change_in_formation_energy_meV": [-126, -50, 0, -215, -432], "mean_distance_from_Mn_to_its_4_nearest_Si_Å": [2.41, 2.423, 2.438, 2.448, 2.459]}, "charge_-2": {"change_in_formation_energy_meV": [-112, -44, 0, -231, -469], "mean_distance_from_Mn_to_its_4_nearest_Si_Å": [2.41, 2.42, 2.432, 2.443, 2.455]}, "(+1/0)_above_the_valence_band_eV": [-0.009, 0.142, 0.284, 0.164, 0.056], "notes": ["At -2%, (+1/0) lies in the valence band, so the charge +1 isn't stable in the gap there, though the supercell holds it.", "At -2%, +1% and +2%, (-1/-2) lies in the conduction band, so the charge -2 isn't stable in the gap there, though the supercell holds it."], "(0/-1)_above_the_valence_band_eV": [0.65, 0.637, 0.628, 0.506, 0.393], "(-1/-2)_above_the_valence_band_eV": [1.009, 1.001, 0.995, 0.978, 0.957]}, "uniaxial_stress_along_[1 1 0]_unless_another_is_named": {"strain_%": [-1.0, 0.0, 1.0], "stress_GPa": [-1.76, 0.0, 1.7], "volume_change_per_unit_strain": 0.59, "band_gap_eV": [1.027, 1.136, 1.048], "rise_of_the_valence_top_beyond_its_mean_slope_meV": [74, 0, 40], "what_spin–orbit_coupling_would_add_to_that_rise_meV": [-13, 0, -5], "charge_+1": {"change_in_formation_energy_meV": [90, 0, 11], "the_same_at_the_conduction_band_meV": [-19, 0, -77], "mean_distance_from_Mn_to_its_4_nearest_Si_Å": [2.478, 2.485, 2.493]}, "charge_0": {"direction": ["[1 0 -1]", null, "[1 1 0]"], "change_in_formation_energy_meV": [-28, 0, -81], "mean_distance_from_Mn_to_its_4_nearest_Si_Å": [2.447, 2.455, 2.464]}, "charge_-1": {"direction": ["[1 1 0]", null, "[1 0 -1]"], "change_in_formation_energy_meV": [-124, 0, -101], "mean_distance_from_Mn_to_its_4_nearest_Si_Å": [2.433, 2.438, 2.442]}, "charge_-2": {"change_in_formation_energy_meV": [-126, 0, -108], "mean_distance_from_Mn_to_its_4_nearest_Si_Å": [2.427, 2.432, 2.437]}, "(+1/0)_above_the_valence_band_eV": [0.165, 0.284, 0.191], "(0/-1)_above_the_valence_band_eV": [0.532, 0.628, 0.609], "(-1/-2)_above_the_valence_band_eV": [0.992, 0.995, 0.987]}}, "run_times": ["HSE06 relaxation and search for lower states of the perfect supercell, in the DFT code (256 atoms): 30 s on one H200.", "HSE06 relaxation and search for lower states, in the DFT code, 6 runs (256 atoms): 45 to 82 s each on one H200.", "HSE06 relaxations and searches for lower states under strain of the perfect supercell, in the DFT code, 3 runs (256 atoms): 59 to 105 s each on one H100.", "HSE06 relaxations and searches for lower states under strain of the perfect supercell, in the DFT code, 2 runs (256 atoms): 56 to 61 s each on one H200.", "HSE06 relaxations and searches for lower states under strain, in the DFT code, 2 runs (256 atoms): 279 to 313 s each on one H100.", "HSE06 relaxations and searches for lower states under strain, in the DFT code, 2 runs (256 atoms): 259 to 307 s each on one H200.", "DD-r²SCAN relaxation and search for lower states of the perfect supercell, in the DFT code (256 atoms): 62 s on one H200.", "DD-r²SCAN relaxation and search for lower states, in the DFT code, 3 runs (256 atoms): 71 to 81 s each on one H200.", "DD-r²SCAN relaxation and search for lower states, in the DFT code (256 atoms): 76 s on one H100.", "r²SCAN relaxation and search for lower states of the perfect supercell, in the DFT code (256 atoms): 229 s on 16 vCPUs (AMD EPYC).", "r²SCAN relaxation and search for lower states, in the DFT code, 4 runs (256 atoms): 271 to 371 s each on 16 vCPUs (AMD EPYC)."]}